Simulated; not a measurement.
{"material": "P-4m2 AlGaAs₂(001) [zincblende (100)] on Fm-3m Na₂Se(111)", "family": "junctions of semiconductors and insulators", "design": {"substrate": "Na2Se", "film": "AlGaAs2", "fit": 1}, "method": "One abrupt interface between two stoichiometric slabs in vacuum, at 0 K, with the film strained to the substrate. Indices are on the axes of each space group's standard setting. Each crystal was relaxed beforehand in r²SCAN+rVV10 in VASP. The learned potential PET-MAD ranked its faces and endings, and with D3 chose the arrangement, and but for magnetic metals and some other magnets set the film's thinning and inner displacements and each slab's far face, which DFT holds as they are. r²SCAN+rVV10 in our DFT code (PAW, 480 eV, dipole correction) relaxed up to 6 Å on each side of the interface, and the same atoms of each slab alone, for up to three pairs of endings. The values are those of the pair with the highest work of separation less the cost of its two cuts, which is the potential's less what the bare slabs gain in DFT. Band edges are those of the unstrained bulk crystals in HSE06, plus any spin–orbit shift from r²SCAN in VASP, lined up by the atoms' potentials in each slab's middle, and followed to the interface along any field there.", "check_against_measurements": {"summary": "The valence offsets were compared with published measurements on 103 pairs, whatever face was measured, and the conduction offsets on 40, many of them derived from measured gaps. They were 0.91 and 0.93 eV off (root mean square). Half of the valence offsets were within 0.38 eV, but 19 missed by over 1 eV, and the worst by 3.9 eV. Sorted afterwards, those with a face that is said to be made neutral by a partly filled plane, or with a warning of a field, did no better than predicting no change, and those with a gap of over 6 eV were about 1.2 eV off. The work and the dipole are unchecked. About a fifth of the library was added after this comparison: most of its magnets, ordered alloys and semimetals, every crystal of over 24 atoms, and those with Pr, Nd or a noble gas.", "properties": {"valence offset": {"bar": "missed, with a mean error in a change of 0.92 eV, against a bar of 0.35 and 1.76 for predicting no change", "least_change_taken_as_resolved": "0.95 eV"}, "conduction offset": {"bar": "missed, with a mean error in a change of 0.70 eV, against a bar of 0.35 and 1.42 for predicting no change", "least_change_taken_as_resolved": "0.95 eV"}}}, "warnings": ["Under this face, AlGaAs₂'s ordered cell has planes with unlike shares of Ga and Al, where a random alloy's are alike. So its bare levels and the values belong to this ordering and ending, and needn't be the alloy's.", "AlGaAs₂ is a small ordered cell, which stands for a crystal whose mixed atoms are usually disordered. Its gap and band edges may differ from a random one's by a few tenths of an eV.", "Nothing tests how far the two crystals would react in time, or whether this interface could be grown. Other faces, endings or oxygen contents can give very different values."], "caution": "Some of these results are doubtful; see the notes after them.", "substrate": {"formula": "Na2Se", "space_group": "Fm-3m", "lattice_lengths_A": [6.736, 6.736, 6.736], "face": "(111)", "cells_in_the_ending": 1, "outer_planes_before_relaxing": "Na, Se at 1.0 Å, Na at 1.9 Å", "on_the_relaxed_bare_face": "each element's outermost atom lies at a depth of 0.0 Å for Na and 0.9 Å for Se", "hse06_gap_eV": 2.95, "r2scan_rvv10_gap_without_spin_orbit_coupling_eV": 2.66, "spin_orbit_coupling_included": true, "bare_ionisation_energy_eV": 4.52, "bare_electron_affinity_eV": 1.57}, "film": {"formula": "AlGaAs2", "space_group": "P-4m2", "lattice_lengths_A": [3.996, 3.996, 5.672], "face": "(001)", "cells_in_the_ending": 2, "outer_planes_before_relaxing": "Ga, As₂ at 1.4 Å, Al₂ at 2.8 Å", "on_the_relaxed_bare_face": "each element's outermost atom lies at a depth of 0.0 Å for Ga, 0.1 Å for As and 1.6 Å for Al", "note": "The lattice lengths are the unstrained crystal's, and the bare levels the strained film's.", "hse06_gap_eV": 1.75, "r2scan_rvv10_gap_without_spin_orbit_coupling_eV": 1.46, "spin_orbit_coupling_included": true, "bare_ionisation_energy_eV": 5.25, "bare_electron_affinity_eV": 3.5}, "fit": "6 cells of AlGaAs₂(001) on 5 of Na₂Se(111), with [100] along [1-21], in 98.2 Å² and 171 atoms; the film is strained by +3.2% and −0.7% in the plane and −1.2% along its normal", "values": {"valence_offset_eV": 1.07, "conduction_offset_eV": -0.13, "work_of_separation_J_per_m2": 0.5, "shortest_distance_across_A": 2.43, "interface_dipole_eV": 1.8, "alignment": "between types I and II, as the two conduction edges are nearly level"}, "standard_errors": {}, "definitions": {"valence_offset_eV": "The film's valence edge less the substrate's.", "conduction_offset_eV": "The film's conduction edge less the substrate's.", "work_of_separation_J_per_m2": "The energy to part the interface into two relaxed slabs, with the film still strained.", "shortest_distance_across_A": "The shortest distance between an atom of the substrate and one of the film.", "interface_dipole_eV": "How far joining raises the film's levels against the substrate's, from where a common vacuum level puts them."}, "search": ["the learned potential PET-MAD, with D3's dispersion, relaxed 32 placings, and has a work of separation of 0.55 J/m² for this one", "Na₂Se ends, before relaxing and in one cell of its face, in Na, Se at 1.0 Å, Na at 1.9 Å", "AlGaAs₂(001) is made neutral by a partly filled outer plane, and ends, before relaxing and in 2 cells of its face, in Ga, As₂ at 1.4 Å, Al₂ at 2.8 Å", "AlGaAs₂'s indices are on its ordered cell's axes, and its (001) is the (100) face of its parent zincblende"], "other_endings": [], "bonding": "shortest distance across 2.43 Å (Ga–Se, the film's atom first); contacts within 1.17 times their covalent radii and 0.7 Å of both atoms' shortest: Ga–Se 2.0 per nm² at 2.43 Å, As–Na 6.1 per nm² at 2.88–3.16 Å, Ga–Na 2.0 per nm² at 3.07 Å", "structure": {"cell_A": [[0.0, 8.249, 0.0], [-11.907, -4.125, 0.0], [0.0, 0.0, 53.76]], "symbols": "Na Se Na Na Se Na Na Se Na Na Se Na Na Se Na Na Se Na Na Se Na Na Se Na Na Se Na Na Se Na Na Se Na Na Se Na Na Se Na Na Se Na Na Se Na Na Se Na Na Se Na Na Se Na Na Se Na Na Se Na Na Se Na Na Se Na Na Se Na Na Se Na Na Se Na Ga As As Al Al As As Ga Ga As As Al Al As As Ga Ga As As Al Al As As Ga Ga As As Al Al As As Ga Ga As As Al Al As As Ga Ga As As Al Al As As Ga Ga As As Al Al As As Ga Ga As As Al Al As As Ga Ga As As Al Al As As Ga Ga As As Al Al As As Ga Ga As As Al Al As As Ga Ga As As Al Al As As Ga", "substrate_atoms": 75, "positions_from_the_learned_potential_A": [[-7.14, 1.38, 7.02], [-9.52, 2.75, 7.89], [-9.52, 0.01, 8.91], [-9.53, 2.75, 10.84], [-9.53, -0.0, 11.81], [-7.14, 1.37, 12.78], [-9.53, -0.0, 14.73], [-7.14, 1.37, 15.7], [-9.53, 2.75, 16.67], [-7.14, 1.37, 18.62], [-9.53, 2.75, 19.59], [-9.53, 0.01, 20.53], [-9.6, 2.72, 22.56], [-9.51, 0.03, 23.34], [-7.42, 0.4, 25.13], [-2.38, 1.38, 7.02], [-4.76, 2.75, 7.89], [-4.75, 0.01, 8.91], [-4.77, 2.75, 10.84], [-4.76, -0.0, 11.81], [-2.38, 1.37, 12.78], [-4.76, -0.0, 14.73], [-2.38, 1.37, 15.7], [-4.76, 2.75, 16.67], [-2.38, 1.37, 18.62], [-4.76, 2.75, 19.59], [-4.72, -0.02, 20.5], [-4.76, 2.74, 22.57], [-4.63, -0.0, 23.78], [-2.13, 1.52, 24.49], [-4.76, 5.5, 7.02], [-7.14, -1.37, 7.89], [-7.13, 4.13, 8.91], [-7.15, -1.38, 10.84], [-7.14, 4.12, 11.81], [-4.76, 5.5, 12.78], [-7.14, 4.12, 14.73], [-4.76, 5.5, 15.7], [-7.14, -1.37, 16.67], [-4.76, 5.5, 18.62], [-7.14, -1.37, 19.59], [-7.19, 4.1, 20.51], [-7.13, -1.37, 22.58], [-7.28, 4.13, 23.77], [-4.52, 4.55, 25.1], [-9.52, -2.75, 7.02], [-11.9, -1.37, 7.89], [-11.9, -4.12, 8.91], [-0.01, 2.75, 10.84], [0.0, 0.0, 11.81], [-9.53, -2.75, 12.78], [0.0, 0.0, 14.73], [-9.53, -2.75, 15.7], [0.0, 2.75, 16.67], [-9.53, -2.75, 18.62], [-0.0, 2.75, 19.59], [-0.0, 0.03, 20.52], [-0.0, 2.87, 22.44], [-0.0, 0.11, 23.3], [-9.79, -2.61, 24.49], [-11.9, 1.38, 7.02], [-2.37, 6.88, 7.89], [-2.37, 4.13, 8.91], [-2.39, 6.87, 10.84], [-2.38, 4.12, 11.81], [-11.91, 1.37, 12.78], [-2.38, 4.12, 14.73], [0.0, 5.5, 15.7], [-2.38, 6.87, 16.67], [0.0, 5.5, 18.62], [-2.38, 6.87, 19.59], [-2.38, 4.14, 20.53], [-2.31, 6.85, 22.56], [-2.4, 4.16, 23.34], [-0.0, 5.82, 24.71], [-3.96, 2.89, 46.74], [-3.97, 0.59, 46.73], [-3.96, 5.18, 46.73], [-1.98, 0.82, 45.23], [-1.98, 4.95, 45.23], [-5.95, -1.24, 43.84], [-1.98, 7.0, 43.84], [-3.96, 2.88, 42.41], [-3.96, -1.24, 42.41], [-3.96, 0.82, 41.03], [-3.96, 4.95, 41.03], [-1.98, 0.82, 39.6], [-1.98, 4.95, 39.6], [-5.95, -1.24, 38.24], [-1.98, 7.01, 38.24], [-3.96, 2.88, 36.8], [-3.96, -1.24, 36.8], [-3.96, 0.82, 35.43], [-3.96, 4.95, 35.43], [-1.98, 0.82, 34.0], [-1.98, 4.95, 34.0], [-5.95, -1.24, 32.63], [-1.98, 7.01, 32.63], [-3.96, 2.87, 31.2], [-3.97, -1.24, 31.23], [-3.98, 0.79, 29.86], [-3.97, 4.96, 29.87], [-2.04, 0.78, 28.39], [-2.09, 5.08, 28.34], [-6.22, -1.33, 27.05], [-1.91, 7.09, 26.82], [-4.15, -0.81, 26.01], [-11.9, 2.89, 46.74], [-11.9, 0.59, 46.73], [-11.9, -3.07, 46.73], [-9.92, 0.82, 45.23], [-9.92, -3.3, 45.23], [-1.98, 2.88, 43.84], [-9.92, -1.24, 43.84], [-11.9, 2.88, 42.41], [-11.9, -1.24, 42.41], [-11.9, 0.82, 41.03], [-11.9, -3.3, 41.03], [-9.92, 0.82, 39.6], [-9.92, -3.3, 39.6], [-1.98, 2.88, 38.24], [-9.92, -1.24, 38.24], [-11.9, 2.88, 36.8], [-11.9, -1.24, 36.8], [-11.9, 0.82, 35.43], [-11.9, -3.3, 35.43], [-9.92, 0.82, 34.0], [-9.92, -3.3, 34.0], [-1.98, 2.88, 32.63], [-9.92, -1.24, 32.63], [-11.9, 2.89, 31.18], [-11.9, -1.21, 31.16], [-11.91, 0.86, 29.71], [-11.91, -3.29, 29.78], [-9.82, 0.95, 28.35], [-9.86, -3.35, 28.4], [-2.29, 2.9, 27.05], [-9.62, -1.23, 27.06], [-0.0, 2.9, 27.23], [-7.93, -1.24, 46.74], [-7.93, 4.72, 46.73], [-7.93, 1.05, 46.73], [-5.95, 4.94, 45.23], [-5.95, 0.82, 45.23], [-9.92, 2.88, 43.84], [-5.95, 2.88, 43.84], [-7.93, -1.24, 42.41], [-7.93, 2.88, 42.41], [-7.93, 4.95, 41.03], [-7.93, 0.82, 41.03], [-5.95, 4.95, 39.6], [-5.95, 0.82, 39.6], [-9.92, 2.88, 38.24], [-5.95, 2.88, 38.24], [-7.93, -1.24, 36.8], [-7.93, 2.88, 36.8], [-7.93, 4.95, 35.43], [-7.93, 0.82, 35.43], [-5.95, 4.95, 34.0], [-5.95, 0.82, 34.0], [-9.92, 2.88, 32.63], [-5.95, 2.88, 32.63], [-7.94, -1.25, 31.2], [-7.93, 2.88, 31.22], [-7.93, 4.92, 29.87], [-7.93, 0.83, 29.87], [-5.94, 4.87, 28.45], [-5.96, 0.75, 28.45], [-9.98, 2.96, 26.81], [-5.68, 2.8, 27.05], [-7.75, 3.31, 26.01]], "relaxed_positions_A": [[-7.14, 1.38, 7.02], [-9.52, 2.75, 7.89], [-9.52, 0.01, 8.91], [-9.53, 2.75, 10.84], [-9.53, 0.0, 11.81], [-7.14, 1.37, 12.78], [-9.53, 0.0, 14.73], [-7.14, 1.37, 15.7], [-9.53, 2.75, 16.67], [-7.14, 1.37, 18.62], [-9.53, 2.75, 19.59], [-9.53, 0.01, 20.53], [-9.6, 2.72, 22.55], [-9.52, 0.03, 23.34], [-7.41, 0.41, 25.12], [-2.38, 1.38, 7.02], [-4.76, 2.75, 7.89], [-4.75, 0.01, 8.91], [-4.77, 2.75, 10.84], [-4.76, 0.0, 11.81], [-2.38, 1.37, 12.78], [-4.76, 0.0, 14.73], [-2.38, 1.37, 15.7], [-4.76, 2.75, 16.67], [-2.38, 1.37, 18.62], [-4.76, 2.75, 19.59], [-4.72, -0.02, 20.51], [-4.76, 2.73, 22.56], [-4.63, -0.01, 23.78], [-2.13, 1.51, 24.48], [-4.76, 5.5, 7.02], [-7.14, -1.37, 7.89], [-7.13, 4.13, 8.91], [-7.15, -1.38, 10.84], [-7.14, 4.12, 11.81], [-4.76, 5.5, 12.78], [-7.14, 4.12, 14.73], [-4.76, 5.5, 15.7], [-7.14, -1.37, 16.67], [-4.76, 5.5, 18.62], [-7.14, -1.37, 19.59], [-7.19, 4.1, 20.51], [-7.14, -1.39, 22.56], [-7.28, 4.12, 23.78], [-4.52, 4.55, 25.1], [-9.52, -2.75, 7.02], [-11.9, -1.37, 7.89], [-11.9, -4.12, 8.91], [-0.01, 2.75, 10.84], [0.0, 0.0, 11.81], [-9.53, -2.75, 12.78], [0.0, 0.0, 14.73], [-9.53, -2.75, 15.7], [0.0, 2.75, 16.67], [-9.53, -2.75, 18.62], [0.0, 2.75, 19.59], [-0.0, 0.03, 20.52], [-0.0, 2.86, 22.45], [-0.0, 0.1, 23.3], [-9.79, -2.62, 24.48], [-11.9, 1.38, 7.02], [-2.37, 6.88, 7.89], [-2.37, 4.13, 8.91], [-2.39, 6.87, 10.84], [-2.38, 4.12, 11.81], [-11.91, 1.37, 12.78], [-2.38, 4.12, 14.73], [0.0, 5.5, 15.7], [-2.38, 6.87, 16.67], [0.0, 5.5, 18.62], [-2.38, 6.87, 19.59], [-2.38, 4.13, 20.53], [-2.32, 6.85, 22.55], [-2.4, 4.15, 23.35], [-0.0, 5.78, 24.68], [-3.96, 2.89, 46.79], [-3.97, 0.6, 46.77], [-3.97, 5.18, 46.77], [-1.98, 0.82, 45.27], [-1.98, 4.95, 45.27], [-5.95, -1.24, 43.88], [-1.98, 7.01, 43.88], [-3.97, 2.89, 42.45], [-3.97, -1.24, 42.45], [-3.97, 0.83, 41.07], [-3.97, 4.95, 41.07], [-1.98, 0.83, 39.65], [-1.98, 4.95, 39.65], [-5.95, -1.24, 38.28], [-1.98, 7.01, 38.28], [-3.97, 2.89, 36.85], [-3.97, -1.24, 36.85], [-3.97, 0.83, 35.47], [-3.97, 4.95, 35.47], [-1.98, 0.83, 34.04], [-1.98, 4.95, 34.04], [-5.95, -1.24, 32.67], [-1.98, 7.01, 32.67], [-3.96, 2.88, 31.24], [-3.97, -1.24, 31.26], [-3.97, 0.8, 29.9], [-3.96, 4.95, 29.91], [-2.03, 0.78, 28.43], [-2.07, 5.09, 28.38], [-6.2, -1.32, 27.08], [-1.9, 7.09, 26.84], [-4.13, -0.8, 26.02], [-11.9, 2.89, 46.79], [-11.9, 0.6, 46.77], [-11.9, -3.07, 46.77], [-9.92, 0.82, 45.27], [-9.92, -3.3, 45.27], [-1.98, 2.89, 43.88], [-9.92, -1.24, 43.88], [-11.9, 2.89, 42.45], [-11.9, -1.24, 42.45], [-11.9, 0.83, 41.07], [-11.9, -3.3, 41.07], [-9.92, 0.83, 39.65], [-9.92, -3.3, 39.65], [-1.98, 2.89, 38.28], [-9.92, -1.24, 38.28], [-11.9, 2.89, 36.85], [-11.9, -1.24, 36.85], [-11.9, 0.83, 35.47], [-11.9, -3.3, 35.47], [-9.92, 0.83, 34.04], [-9.92, -3.3, 34.04], [-1.98, 2.89, 32.67], [-9.92, -1.24, 32.67], [-11.9, 2.89, 31.23], [-11.9, -1.21, 31.19], [-11.9, 0.88, 29.76], [-11.9, -3.31, 29.83], [-9.83, 0.96, 28.38], [-9.86, -3.35, 28.43], [-2.28, 2.91, 27.07], [-9.62, -1.22, 27.07], [0.0, 2.88, 27.13], [-7.93, -1.23, 46.79], [-7.94, 4.72, 46.77], [-7.93, 1.06, 46.77], [-5.95, 4.95, 45.27], [-5.95, 0.83, 45.27], [-9.92, 2.89, 43.88], [-5.95, 2.89, 43.88], [-7.93, -1.24, 42.45], [-7.93, 2.89, 42.45], [-7.93, 4.95, 41.07], [-7.93, 0.83, 41.07], [-5.95, 4.95, 39.65], [-5.95, 0.83, 39.65], [-9.92, 2.89, 38.28], [-5.95, 2.89, 38.28], [-7.93, -1.24, 36.85], [-7.93, 2.89, 36.85], [-7.93, 4.95, 35.47], [-7.93, 0.83, 35.47], [-5.95, 4.95, 34.04], [-5.95, 0.83, 34.04], [-9.92, 2.89, 32.67], [-5.95, 2.89, 32.67], [-7.94, -1.25, 31.24], [-7.93, 2.88, 31.26], [-7.93, 4.93, 29.9], [-7.94, 0.83, 29.9], [-5.94, 4.89, 28.48], [-5.96, 0.76, 28.48], [-10.0, 2.96, 26.84], [-5.7, 2.81, 27.07], [-7.77, 3.32, 26.02]], "largest_force_eV_per_A": 0.049}, "notes_on_the_results": {"known_limit": "Our DFT code often warns that a k-mesh, which is shifted off Γ, lacks the crystal's symmetry. For 107 bulk crystals with that warning, the HSE06 gaps were within 0.1 eV of VASP's. Its effect on the slabs is untested. ", "warnings": ["AlGaAs₂'s bare levels, and so the dipole, are those of its partly filled plane, and may be far from a real surface's. So may the line-up, where the crystals hardly bond.", "The joined cell has rearranged, moving an atom of Na in Na₂Se by 1.2 Å and an atom of Ga in AlGaAs₂ by 1.5 Å, and another search could end elsewhere."]}, "run_times": ["structure search with the learned potential PET-MAD and D3 (171 atoms): 294 s on 16 vCPUs (AMD EPYC).", "r²SCAN+rVV10 potentials and edges of a bulk crystal in our DFT code, 2 runs (3 to 4 atoms): 4 to 7 s each on 16 vCPUs (AMD EPYC, Intel Xeon).", "HSE06 band edges of a bulk crystal in our DFT code, 2 runs (3 to 4 atoms): 5 to 9 s each on 16 vCPUs (AMD EPYC).", "r²SCAN+rVV10 relaxation of a slab in our DFT code, 3 runs (75 to 171 atoms): 67 to 685 s each on 16 vCPUs (AMD EPYC, Intel Xeon).", "r²SCAN+rVV10 single point of a slab in our DFT code, 3 runs (75 to 171 atoms): 66 to 280 s each on 16 vCPUs (AMD EPYC, Intel Xeon)."]}